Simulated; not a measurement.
{"material": "Pm-3m NiAl(110) on Im-3 IrAs₃(110)", "family": "metals on semiconductors and insulators", "design": {"substrate": "IrAs3", "film": "NiAl", "fit": 1}, "method": "One abrupt interface between two stoichiometric slabs in vacuum, at 0 K, with the film strained to the substrate. Indices are on the axes of each space group's standard setting. Each crystal was relaxed beforehand in r²SCAN+rVV10 in VASP. The learned potential PET-MAD ranked its faces and endings, and with D3 chose the arrangement, and but for magnetic metals and some other magnets set the film's thinning and inner displacements and each slab's far face, which DFT holds as they are. r²SCAN+rVV10 in our DFT code (PAW, 480 eV, dipole correction) relaxed up to 6 Å on each side of the interface, and the same atoms of each slab alone, for up to three pairs of endings. The values are those of the pair with the highest work of separation less the cost of its two cuts, which is the potential's less what the bare slabs gain in DFT. Band edges are those of the unstrained bulk crystals in HSE06, plus any spin–orbit shift from r²SCAN in VASP, lined up by the atoms' potentials in each slab's middle, and followed to the interface along any field there.", "check_against_measurements": {"summary": "The barriers were compared with published measurements on 249 pairs, whatever face was measured and with a pair's two barriers related by its measured gap, and were 0.45 eV off for electrons and 0.53 for holes (root mean square), with the largest misses on wide gaps. Their differences between two substrates under one metal beat predicting none, though for electrons only narrowly without the gaps of over 5 eV, but those between two metals on one substrate didn't: they were 0.44 eV off against 0.38, though 70% of those measured at 0.2 eV or more had the right sign. The works were compared with those of 62 pairs, mostly from liquid drops on ceramics or glass and then raised by 28% (the median by which the solid metals' calculated surface energies exceed their liquids' measured surface tensions), and were 0.76 J/m² too high on average, most of all on nitrides, SiC and diamond, and their differences were worse than predicting none (1.04 against 0.54 J/m²). The dipole is unchecked. Where two metals' barriers were calculated to differ by 0.65 eV or more, the measured difference was typically a third of that, so a ranking of metals is the calculation's, and may not hold in real contacts. The 25 electron barriers that were calculated at 0.6 eV or less, with 1.5 eV or more for holes, were 0.5 eV too low on average. About a fifth of the library was added after this comparison: most of its magnets, ordered alloys and semimetals, every crystal of over 24 atoms, and those with Pr, Nd or a noble gas. Eleven electron barriers with those metals, seven of them Cr's, were then 0.77 eV off, or 0.43 without Cr on BN, which was 2.2 eV too low. Three more were stopped unfinished.", "properties": {"electron barrier": {"bar": "missed, with an error in a change of substrate of 0.63 eV, against a bar of 0.40 and 1.31 for predicting no change", "least_change_taken_as_resolved": "0.65 eV"}, "hole barrier": {"bar": "missed, with an error in a change of substrate of 0.80 eV, against a bar of 0.40 and 1.71 for predicting no change", "least_change_taken_as_resolved": "0.8 eV"}}, "failed": {"a barrier's change between two metals on one substrate": "an error of 0.44 eV, against a bar of 0.40 and 0.38 for predicting no change", "work of separation": "an error in a change of 1.04 J/m², against a bar of 0.45 and 0.54 for predicting no change"}}, "known_limit": "Against measurements of liquid metals on crystals with a gap, this method's works of separation did worse than predicting no change. They are those of ideal, clean faces, and can be many times the measured ones, above all on diamond, SiC and nitrides.", "warnings": ["Nothing tests how far the two crystals would react in time, or whether this interface could be grown. Other faces, endings or oxygen contents can give very different values."], "caution": "Some of these results are doubtful; see the notes after them.", "substrate": {"formula": "IrAs3", "space_group": "Im-3", "lattice_lengths_A": [8.492, 8.492, 8.492], "face": "(110)", "cells_in_the_ending": 1, "outer_planes_before_relaxing": "Ir, As₂ at 0.9 Å, As at 1.2 Å, As₂ at 2.1 Å (the cut goes through a plane of Ir₂, and leaves it partly filled, with Ir)", "on_the_relaxed_bare_face": "each element's outermost atom lies at a depth of 0.0 Å for Ir and 0.3 Å for As", "hse06_gap_eV": 0.73, "r2scan_rvv10_gap_without_spin_orbit_coupling_eV": 0.4, "spin_orbit_coupling_included": true, "bare_ionisation_energy_eV": 4.35, "bare_electron_affinity_eV": 3.62}, "film": {"formula": "NiAl", "space_group": "Pm-3m", "lattice_lengths_A": [2.857, 2.857, 2.857], "face": "(110)", "cells_in_the_ending": 1, "outer_planes_before_relaxing": "NiAl, NiAl at 2.0 Å", "on_the_relaxed_bare_face": "each element's outermost atom lies at a depth of 0.0 Å for Al and 0.2 Å for Ni", "note": "The lattice lengths are the unstrained crystal's, and the bare levels the strained film's.", "bare_work_function_eV": 4.88}, "fit": "9 cells of NiAl(110) on 2 of IrAs₃(110), with [2-21] along [001], in 102.0 Å² and 236 atoms; the film is strained by −0.9% and −0.9% in the plane and +0.6% along its normal", "values": {"electron_barrier_eV": 1.04, "hole_barrier_eV": -0.31, "work_of_separation_J_per_m2": 1.98, "shortest_distance_across_A": 2.3, "interface_dipole_eV": 0.22}, "standard_errors": {"electron_barrier_eV": 0.31, "hole_barrier_eV": 0.31, "interface_dipole_eV": 0.31}, "definitions": {"electron_barrier_eV": "The substrate's conduction edge less the Fermi level.", "hole_barrier_eV": "The Fermi level less the substrate's valence edge.", "work_of_separation_J_per_m2": "The energy to part the interface into two relaxed slabs, with the film still strained.", "shortest_distance_across_A": "The shortest distance between an atom of the substrate and one of the film.", "interface_dipole_eV": "How far joining raises the film's levels against the substrate's, from where a common vacuum level puts them.", "standard_errors": "Rough allowances for tied endings, a field in a slab, charge in r²SCAN's bands or a semimetal's gap on the k-mesh. They aren't statistical, and leave out the method's own error."}, "search": ["the learned potential PET-MAD, with D3's dispersion, relaxed 32 placings of 2 pairs of endings, and has a work of separation of 2.15 J/m² for this one", "IrAs₃ ends, before relaxing and in one cell of its face, in Ir, As₂ at 0.9 Å, As at 1.2 Å, As₂ at 2.1 Å (the cut goes through a plane of Ir₂, and leaves it partly filled, with Ir)", "NiAl ends, before relaxing and in one cell of its face, in NiAl, NiAl at 2.0 Å"], "other_endings": ["in the same DFT with IrAs₃ ending in IrAs, As₂ at 0.9 Å, As at 1.8 Å, As₂ at 2.1 Å (the cut goes through a plane of Ir₂As₂, and leaves it partly filled, with IrAs), which ranks 0.19 J/m² behind: electron barrier 1.09 eV, hole barrier −0.36 eV, dipole +0.06 eV and work of separation 1.94 J/m², with a bare ionisation energy of 4.46 eV for IrAs₃ and Ni–Ir nearest across (its joined cell's furthest atom, of Ir, moved 1.43 Å; less sure, for charge in r²SCAN's own bands, a negative barrier, states deep in a bare slab's gap, a rearranged joined cell and a rearranged bare slab)"], "bonding": "shortest distance across 2.30 Å (Ni–As, the film's atom first); contacts within 1.17 times their covalent radii and 0.7 Å of both atoms' shortest: Ni–As 6.9 per nm² at 2.30–2.57 Å, Al–Ir 3.9 per nm² at 2.39–2.61 Å, Ni–Ir 3.9 per nm² at 2.43–2.74 Å, Al–As 7.8 per nm² at 2.51–2.81 Å", "structure": {"cell_A": [[4.903, 6.934, 0.0], [-9.806, 6.934, 0.0], [0.0, 0.0, 50.4]], "symbols": "Ir As As As As As As Ir Ir As As As As As As Ir Ir As As As As As As Ir Ir As As As As As As Ir Ir As As As As As As Ir Ir As As As As As As Ir Ir As As As As As As Ir Ir As As As As As As Ir Ir As As As As As As Ir Ir As As As As As As Ir Ir As As As As As As Ir Ir As As As As As As Ir Ir As As As As As As Ir Ir As As As As As As Ir Ir As As As As As As Ir Ir As As As As As As Ir Ni Al Ni Al Ni Al Ni Al Ni Al Ni Al Ni Al Ni Al Ni Al Ni Al Ni Al Ni Al Ni Al Ni Al Ni Al Ni Al Ni Al Ni Al Ni Al Ni Al Ni Al Ni Al Ni Al Ni Al Ni Al Ni Al Ni Al Ni Al Ni Al Ni Al Ni Al Ni Al Ni Al Ni Al Ni Al Ni Al Ni Al Ni Al Ni Al Ni Al Ni Al Ni Al Ni Al Ni Al Ni Al Ni Al Ni Al Ni Al Ni Al Ni Al Ni Al Ni Al Ni Al Ni Al", "substrate_atoms": 128, "positions_from_the_learned_potential_A": [[-6.12, 7.03, 7.56], [-7.35, 8.95, 8.08], [-5.6, 10.69, 8.14], [0.09, 5.17, 8.4], [-4.83, 7.16, 9.46], [-3.61, 9.28, 9.39], [-1.4, 6.21, 10.14], [-6.08, 12.1, 10.23], [1.21, 1.76, 10.21], [1.5, 4.18, 10.28], [-4.99, 10.21, 11.24], [-6.42, 8.2, 11.19], [0.05, 5.17, 12.01], [0.03, 1.56, 12.36], [3.46, 6.38, 12.37], [-1.23, 3.47, 13.25], [-6.13, 6.93, 13.25], [-4.94, 12.31, 14.12], [-8.35, 7.49, 14.12], [-4.94, 8.69, 14.47], [0.03, 3.67, 15.34], [1.46, 5.68, 15.34], [-6.36, 9.7, 16.21], [-8.58, 8.67, 16.25], [-6.13, 12.13, 16.25], [-3.44, 7.64, 16.3], [-0.03, 6.74, 17.17], [-1.46, 4.72, 17.17], [-4.87, 8.64, 18.04], [2.49, 5.03, 18.38], [0.99, 2.91, 18.38], [-6.13, 6.93, 19.26], [-1.23, 3.47, 19.26], [-7.39, 8.84, 20.13], [-5.9, 10.95, 20.13], [-0.03, 5.22, 20.47], [-4.87, 7.13, 21.34], [-3.44, 9.15, 21.34], [-1.46, 6.23, 22.22], [-6.13, 12.13, 22.26], [1.23, 1.73, 22.26], [1.46, 4.17, 22.3], [-4.94, 10.2, 23.17], [-6.36, 8.19, 23.17], [0.03, 5.18, 24.04], [0.03, 1.56, 24.39], [3.44, 6.38, 24.39], [-1.23, 3.47, 25.26], [-6.13, 6.93, 25.26], [-4.96, 12.3, 26.11], [-8.35, 7.46, 26.15], [-4.96, 8.7, 26.44], [0.15, 3.62, 27.26], [1.49, 5.69, 27.37], [-6.45, 9.7, 28.11], [-8.6, 8.59, 28.28], [-6.1, 12.13, 28.22], [-3.45, 7.69, 28.25], [0.09, 6.78, 29.24], [-1.27, 4.81, 28.89], [-5.05, 8.63, 29.87], [-6.46, 11.57, 30.74], [0.63, 2.26, 30.62], [-1.5, 3.61, 30.9], [1.24, 7.03, 7.56], [0.0, 8.95, 8.08], [-3.15, 3.75, 8.14], [-7.26, 5.17, 8.4], [2.53, 7.16, 9.46], [-1.16, 2.35, 9.39], [-8.75, 6.21, 10.14], [-3.63, 5.16, 10.23], [-1.24, 8.69, 10.21], [-5.86, 4.18, 10.28], [-2.54, 3.27, 11.24], [0.93, 8.2, 11.19], [-2.4, 12.1, 12.01], [-2.42, 8.49, 12.36], [-3.9, 6.38, 12.37], [-3.68, 10.4, 13.25], [1.23, 6.93, 13.25], [-2.49, 5.38, 14.12], [-0.99, 7.49, 14.12], [-2.49, 1.76, 14.47], [-2.42, 10.6, 15.34], [-5.9, 5.68, 15.34], [-3.91, 2.76, 16.21], [-1.23, 8.67, 16.25], [-3.68, 5.2, 16.25], [-0.99, 0.7, 16.3], [-7.39, 6.74, 17.17], [-3.91, 11.66, 17.17], [2.49, 8.64, 18.04], [-4.87, 5.03, 18.38], [-1.46, 9.85, 18.38], [1.23, 6.93, 19.26], [-3.68, 10.4, 19.26], [-0.03, 8.84, 20.13], [-3.44, 4.02, 20.13], [-2.49, 12.16, 20.47], [2.49, 7.13, 21.34], [-0.99, 2.21, 21.34], [-3.91, 13.17, 22.22], [-3.68, 5.2, 22.26], [-1.23, 8.67, 22.26], [-5.9, 4.17, 22.3], [-2.49, 3.27, 23.17], [0.99, 8.19, 23.17], [-7.32, 5.18, 24.04], [-2.42, 8.49, 24.39], [-3.91, 6.38, 24.39], [-3.68, 10.4, 25.26], [1.23, 6.93, 25.26], [-2.49, 5.38, 26.1], [-0.98, 7.5, 26.16], [2.39, 8.71, 26.5], [-2.32, 10.6, 27.28], [-5.85, 5.7, 27.38], [-3.96, 2.83, 28.19], [-1.21, 8.67, 28.29], [-3.59, 5.26, 28.22], [3.85, 7.61, 28.33], [-7.26, 6.72, 29.25], [-3.81, 11.7, 28.92], [2.31, 8.61, 30.06], [-3.59, 5.21, 30.69], [-1.6, 9.68, 30.67], [-3.97, 10.5, 30.93], [-5.95, 9.01, 42.69], [-5.14, 6.69, 42.84], [-6.5, 7.08, 40.7], [-4.59, 8.62, 40.75], [-5.96, 9.0, 38.72], [-5.14, 6.69, 38.71], [-6.5, 7.08, 36.67], [-4.6, 8.62, 36.68], [-5.97, 9.03, 34.66], [-5.16, 6.7, 34.65], [-6.5, 7.08, 32.66], [-4.6, 8.65, 32.59], [-3.23, 8.24, 42.69], [-2.41, 5.92, 42.84], [-3.78, 6.31, 40.7], [-1.87, 7.85, 40.75], [-3.23, 8.23, 38.72], [-2.41, 5.92, 38.71], [-3.79, 6.32, 36.69], [-1.87, 7.84, 36.69], [-3.24, 8.21, 34.64], [-2.42, 5.92, 34.69], [-3.78, 6.36, 32.69], [-1.88, 7.79, 32.54], [-7.04, 5.15, 42.69], [-1.32, 9.78, 42.84], [-2.69, 10.16, 40.7], [-5.68, 4.77, 40.75], [-7.05, 5.15, 38.72], [-1.32, 9.77, 38.71], [-2.69, 10.16, 36.73], [-5.69, 4.77, 36.7], [-7.03, 5.13, 34.65], [-1.29, 9.74, 34.76], [-2.56, 10.11, 32.9], [-5.67, 4.78, 32.51], [-0.51, 7.47, 42.69], [0.31, 5.15, 42.84], [-1.05, 5.54, 40.7], [0.86, 7.08, 40.75], [-0.51, 7.46, 38.72], [0.31, 5.15, 38.71], [-1.05, 5.54, 36.7], [0.86, 7.08, 36.67], [-0.51, 7.43, 34.63], [0.33, 5.17, 34.68], [-1.03, 5.56, 32.74], [0.82, 7.07, 32.44], [-4.32, 4.38, 42.69], [1.4, 9.01, 42.84], [0.04, 9.39, 40.7], [-2.96, 4.0, 40.75], [-4.32, 4.38, 38.72], [1.4, 9.0, 38.71], [0.04, 9.38, 36.71], [-2.98, 4.0, 36.72], [-4.35, 4.39, 34.68], [1.38, 8.99, 34.66], [-0.05, 9.36, 32.69], [-3.0, 3.95, 32.8], [2.22, 6.7, 42.69], [3.03, 4.38, 42.84], [1.67, 4.77, 40.7], [3.58, 6.31, 40.75], [2.22, 6.69, 38.72], [3.03, 4.38, 38.71], [1.67, 4.77, 36.71], [3.58, 6.32, 36.67], [2.21, 6.74, 34.6], [3.0, 4.42, 34.73], [1.71, 4.81, 32.68], [3.6, 6.4, 32.56], [-1.6, 3.61, 42.69], [-0.78, 1.3, 42.84], [-2.14, 1.69, 40.7], [-0.23, 3.23, 40.75], [-1.6, 3.61, 38.72], [-0.78, 1.3, 38.71], [-2.14, 1.69, 36.68], [-0.22, 3.22, 36.72], [-1.61, 3.61, 34.79], [-0.78, 1.3, 34.65], [-2.21, 1.67, 32.62], [-0.19, 3.26, 32.85], [-4.86, 12.86, 42.69], [-4.05, 10.55, 42.84], [-5.41, 10.93, 40.7], [-3.5, 12.47, 40.75], [-4.87, 12.86, 38.72], [-4.05, 10.55, 38.71], [-5.41, 10.94, 36.72], [-3.5, 12.47, 36.68], [-4.85, 12.88, 34.61], [-4.05, 10.55, 34.71], [-5.53, 10.96, 32.85], [-3.49, 12.46, 32.5], [1.13, 2.84, 42.69], [-7.86, 7.46, 42.84], [0.58, 0.91, 40.7], [-7.32, 9.39, 40.75], [1.13, 2.84, 38.72], [-7.86, 7.46, 38.71], [0.59, 0.9, 36.68], [-7.31, 9.38, 36.71], [1.16, 2.83, 34.71], [-7.85, 7.45, 34.63], [0.62, 0.9, 32.62], [-7.32, 9.4, 32.57]], "relaxed_positions_A": [[-6.12, 7.03, 7.56], [-7.35, 8.95, 8.08], [-5.6, 10.69, 8.14], [0.09, 5.17, 8.4], [-4.83, 7.16, 9.46], [-3.61, 9.28, 9.39], [-1.4, 6.21, 10.14], [-6.08, 12.1, 10.23], [1.21, 1.76, 10.21], [1.5, 4.18, 10.28], [-4.99, 10.21, 11.24], [-6.42, 8.2, 11.19], [0.05, 5.17, 12.01], [0.03, 1.56, 12.36], [3.46, 6.38, 12.37], [-1.23, 3.47, 13.25], [-6.13, 6.93, 13.25], [-4.94, 12.31, 14.12], [-8.35, 7.49, 14.12], [-4.94, 8.69, 14.47], [0.03, 3.67, 15.34], [1.46, 5.68, 15.34], [-6.36, 9.7, 16.21], [-8.58, 8.67, 16.25], [-6.13, 12.13, 16.25], [-3.44, 7.64, 16.3], [-0.03, 6.74, 17.17], [-1.46, 4.72, 17.17], [-4.87, 8.64, 18.04], [2.49, 5.03, 18.38], [0.99, 2.91, 18.38], [-6.13, 6.93, 19.26], [-1.23, 3.47, 19.26], [-7.39, 8.84, 20.13], [-5.9, 10.95, 20.13], [-0.03, 5.22, 20.47], [-4.87, 7.13, 21.34], [-3.44, 9.15, 21.34], [-1.46, 6.23, 22.22], [-6.13, 12.13, 22.26], [1.23, 1.73, 22.26], [1.46, 4.17, 22.3], [-4.94, 10.2, 23.17], [-6.36, 8.19, 23.17], [0.03, 5.18, 24.04], [0.03, 1.56, 24.39], [3.44, 6.38, 24.39], [-1.23, 3.47, 25.26], [-6.13, 6.93, 25.26], [-4.95, 12.31, 26.12], [-8.35, 7.47, 26.16], [-4.96, 8.7, 26.46], [0.13, 3.62, 27.28], [1.49, 5.67, 27.36], [-6.44, 9.7, 28.15], [-8.61, 8.6, 28.3], [-6.1, 12.11, 28.22], [-3.46, 7.69, 28.28], [0.08, 6.77, 29.23], [-1.28, 4.8, 28.9], [-5.03, 8.67, 29.93], [-6.47, 11.57, 30.78], [0.67, 2.36, 30.62], [-1.5, 3.61, 30.92], [1.24, 7.03, 7.56], [0.0, 8.95, 8.08], [-3.15, 3.75, 8.14], [-7.26, 5.17, 8.4], [2.53, 7.16, 9.46], [-1.16, 2.35, 9.39], [-8.75, 6.21, 10.14], [-3.63, 5.16, 10.23], [-1.24, 8.69, 10.21], [-5.86, 4.18, 10.28], [-2.54, 3.27, 11.24], [0.93, 8.2, 11.19], [-2.4, 12.1, 12.01], [-2.42, 8.49, 12.36], [-3.9, 6.38, 12.37], [-3.68, 10.4, 13.25], [1.23, 6.93, 13.25], [-2.49, 5.38, 14.12], [-0.99, 7.49, 14.12], [-2.49, 1.76, 14.47], [-2.42, 10.6, 15.34], [-5.9, 5.68, 15.34], [-3.91, 2.76, 16.21], [-1.23, 8.67, 16.25], [-3.68, 5.2, 16.25], [-0.99, 0.7, 16.3], [-7.39, 6.74, 17.17], [-3.91, 11.66, 17.17], [2.49, 8.64, 18.04], [-4.87, 5.03, 18.38], [-1.46, 9.85, 18.38], [1.23, 6.93, 19.26], [-3.68, 10.4, 19.26], [-0.03, 8.84, 20.13], [-3.44, 4.02, 20.13], [-2.49, 12.16, 20.47], [2.49, 7.13, 21.34], [-0.99, 2.21, 21.34], [-3.91, 13.17, 22.22], [-3.68, 5.2, 22.26], [-1.23, 8.67, 22.26], [-5.9, 4.17, 22.3], [-2.49, 3.27, 23.17], [0.99, 8.19, 23.17], [-7.32, 5.18, 24.04], [-2.42, 8.49, 24.39], [-3.91, 6.38, 24.39], [-3.68, 10.4, 25.26], [1.23, 6.93, 25.26], [-2.48, 5.38, 26.11], [-0.99, 7.5, 26.16], [2.39, 8.71, 26.52], [-2.32, 10.58, 27.29], [-5.85, 5.69, 27.38], [-3.96, 2.81, 28.24], [-1.21, 8.66, 28.28], [-3.6, 5.25, 28.23], [3.85, 7.61, 28.36], [-7.28, 6.71, 29.23], [-3.8, 11.68, 28.93], [2.32, 8.59, 30.12], [-3.61, 5.19, 30.72], [-1.53, 9.69, 30.69], [-3.87, 10.51, 30.95], [-5.97, 9.01, 42.76], [-5.15, 6.7, 42.91], [-6.51, 7.09, 40.77], [-4.6, 8.63, 40.82], [-5.97, 9.01, 38.79], [-5.15, 6.7, 38.78], [-6.52, 7.08, 36.72], [-4.61, 8.63, 36.74], [-5.97, 9.03, 34.67], [-5.16, 6.71, 34.7], [-6.51, 7.09, 32.73], [-4.61, 8.64, 32.62], [-3.24, 8.24, 42.76], [-2.42, 5.93, 42.91], [-3.79, 6.32, 40.77], [-1.88, 7.86, 40.82], [-3.24, 8.24, 38.79], [-2.43, 5.93, 38.78], [-3.79, 6.33, 36.75], [-1.88, 7.85, 36.75], [-3.25, 8.22, 34.68], [-2.45, 5.92, 34.74], [-3.79, 6.33, 32.7], [-1.91, 7.81, 32.54], [-7.06, 5.16, 42.76], [-1.34, 9.78, 42.91], [-2.7, 10.17, 40.77], [-5.69, 4.77, 40.82], [-7.06, 5.16, 38.79], [-1.34, 9.78, 38.78], [-2.71, 10.17, 36.8], [-5.7, 4.78, 36.76], [-7.03, 5.15, 34.68], [-1.31, 9.75, 34.83], [-2.59, 10.14, 32.98], [-5.7, 4.77, 32.5], [-0.52, 7.47, 42.76], [0.3, 5.16, 42.91], [-1.06, 5.54, 40.77], [0.84, 7.09, 40.82], [-0.52, 7.47, 38.79], [0.3, 5.16, 38.78], [-1.06, 5.55, 36.76], [0.85, 7.08, 36.72], [-0.55, 7.43, 34.66], [0.32, 5.18, 34.74], [-1.07, 5.56, 32.79], [0.8, 7.07, 32.48], [-4.33, 4.39, 42.76], [1.39, 9.01, 42.91], [0.03, 9.4, 40.77], [-2.97, 4.0, 40.82], [-4.33, 4.39, 38.79], [1.39, 9.01, 38.78], [0.04, 9.38, 36.77], [-3.0, 4.01, 36.77], [-4.39, 4.4, 34.69], [1.37, 8.99, 34.7], [-0.07, 9.36, 32.76], [-3.0, 3.93, 32.84], [2.21, 6.7, 42.76], [3.02, 4.39, 42.91], [1.66, 4.77, 40.77], [3.57, 6.31, 40.82], [2.2, 6.7, 38.79], [3.02, 4.39, 38.78], [1.67, 4.77, 36.77], [3.57, 6.33, 36.72], [2.21, 6.75, 34.61], [3.01, 4.43, 34.76], [1.68, 4.8, 32.74], [3.6, 6.38, 32.57], [-1.61, 3.62, 42.76], [-0.79, 1.31, 42.91], [-2.15, 1.69, 40.77], [-0.25, 3.23, 40.82], [-1.61, 3.62, 38.79], [-0.79, 1.31, 38.78], [-2.15, 1.7, 36.73], [-0.23, 3.23, 36.77], [-1.63, 3.62, 34.84], [-0.79, 1.31, 34.68], [-2.2, 1.64, 32.63], [-0.22, 3.28, 32.91], [-4.88, 12.87, 42.76], [-4.06, 10.55, 42.91], [-5.42, 10.94, 40.77], [-3.52, 12.48, 40.82], [-4.88, 12.86, 38.79], [-4.06, 10.55, 38.78], [-5.43, 10.94, 36.8], [-3.52, 12.48, 36.73], [-4.86, 12.88, 34.64], [-4.07, 10.56, 34.78], [-5.5, 10.96, 32.86], [-3.5, 12.48, 32.57], [1.12, 2.85, 42.76], [-7.87, 7.47, 42.91], [0.57, 0.92, 40.77], [-7.33, 9.4, 40.82], [1.11, 2.85, 38.79], [-7.87, 7.47, 38.78], [0.57, 0.91, 36.72], [-7.32, 9.39, 36.76], [1.16, 2.84, 34.73], [-7.87, 7.46, 34.69], [0.61, 0.95, 32.63], [-7.32, 9.41, 32.6]], "largest_force_eV_per_A": 0.066}, "notes_on_the_results": {"warnings": ["Alone, the slab of IrAs₃ has states deep in its gap, as a face that isn't fully reconstructed does. Its bare levels, the dipole and the work may therefore be far from a real surface's, and so may the line-up where the crystals hardly bond.", "The Fermi level has reached r²SCAN's own valence band, whose carriers hold it back, so the barriers are less sure. The edges are read just behind the relaxed atoms.", "A negative barrier's size isn't reliable, since the edges were corrected after the charge had settled, and the k-mesh misses the band's extremum. It means that there is little or no barrier, and that the other is about the gap.", "The joined cell has rearranged, moving an atom of As in IrAs₃ by 1.3 Å, and another search could end elsewhere."]}, "run_times": ["structure search with the learned potential PET-MAD and D3 (236 atoms): 654 s on 16 vCPUs (AMD EPYC).", "r²SCAN+rVV10 potentials and edges of a bulk crystal in our DFT code (16 atoms): 7 s on 16 vCPUs (AMD EPYC).", "HSE06 band edges of a bulk crystal in our DFT code (16 atoms): 31 s on 16 vCPUs (AMD EPYC).", "r²SCAN+rVV10 relaxation of a slab in our DFT code, 5 runs (108 to 236 atoms): 56 to 1,437 s each on 16 vCPUs (AMD EPYC).", "r²SCAN+rVV10 single point of a slab in our DFT code, 2 runs (236 atoms): 511 to 565 s each on 60 vCPUs (AMD EPYC, Intel Xeon).", "r²SCAN+rVV10 single point of a slab in our DFT code, 3 runs (108 to 128 atoms): 71 to 797 s each on 16 vCPUs (AMD EPYC, Intel Xeon)."]}